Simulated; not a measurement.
{"formula": "SrAu6Ge2", "space_group": "P4/mmm", "property": "Bader charges", "method": {"name": "r²SCAN, with Bader's analysis of the density", "program": "our DFT code", "known_error": "In our tests on over 100 crystals, our DFT code's and VASP's mean charges of an element differed by 0.01 e in the median, and by about 0.3 e at most, in perchlorates, where our DFT code's match a calculation with all the electrons."}, "notes": ["Sites are numbered by element in the order of the structure's list, and are given only where an element's atoms differ by 0.05 e or more.", "A Bader charge is not an oxidation state: in a salt it's usually smaller, and in an alloy it also counts how the atoms share the space.", "Our own script averages the atoms' charges, and gives any maximum of the density on a bond between two like atoms of a non-metal or metalloid to those atoms.", "Electrons between the atoms, as in an electride, count as an atom's unless the density has a maximum there.", "The values leave out spin–orbit coupling."], "values": {"mean_charges_e": {"Sr": 1.47, "Au": -0.29, "Ge": 0.14}, "charges_of_unlike_sites_e": {"Au1": -0.09, "Au2": -0.11, "Au3": -0.39}, "mean_basin_volumes_Å3": {"Sr": 18.5, "Au": 20.6, "Ge": 18.1}}, "structure": {"cell": {"a": 4.594, "c": 8.445}, "sites": [["Sr", "1a", 0, 0, 0], ["Au", "1b", 0, 0, 0.5], ["Au", "1d", 0.5, 0.5, 0.5], ["Au", "4i", 0, 0.5, 0.2907], ["Ge", "2h", 0.5, 0.5, 0.1509]], "relaxed_in": "r²SCAN", "starting_structure": "a guess, made by putting other elements into a known structure and scaling its cell"}, "ground_state": {"method": "r²SCAN", "program": "our DFT code", "energy_above_hull_meV_per_atom": 37, "magnetic_order": "none"}, "run_times": {"this_property": ["Our DFT code, r²SCAN single point with Bader charges (9 atoms, 486 k-points): 24 s on 4 vCPUs (AMD EPYC)."]}}